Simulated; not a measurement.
{"material": "Pm-3m MgPd(111) on P6₃/mmc WSe₂(0001)", "family": "metals on semiconductors and insulators", "design": {"substrate": "WSe2", "film": "MgPd", "fit": 1}, "method": "One abrupt interface between two stoichiometric slabs in vacuum, at 0 K, with the film strained to the substrate. Indices are on the axes of each space group's standard setting. Each crystal was relaxed beforehand in r²SCAN+rVV10 in VASP. The learned potential PET-MAD ranked its faces and endings, and with D3 chose the arrangement, and but for magnetic metals and some other magnets set the film's thinning and inner displacements and each slab's far face, which DFT holds as they are. r²SCAN+rVV10 in our DFT code (PAW, 480 eV, dipole correction) relaxed up to 6 Å on each side of the interface, and the same atoms of each slab alone, for up to three pairs of endings. The values are those of the pair with the highest work of separation less the cost of its two cuts, which is the potential's less what the bare slabs gain in DFT. Band edges are those of the unstrained bulk crystals in HSE06, plus any spin–orbit shift from r²SCAN in VASP, lined up by the atoms' potentials in each slab's middle, and followed to the interface along any field there.", "check_against_measurements": {"summary": "The barriers were compared with published measurements on 249 pairs, whatever face was measured and with a pair's two barriers related by its measured gap, and were 0.45 eV off for electrons and 0.53 for holes (root mean square), with the largest misses on wide gaps. Their differences between two substrates under one metal beat predicting none, though for electrons only narrowly without the gaps of over 5 eV, but those between two metals on one substrate didn't: they were 0.44 eV off against 0.38, though 70% of those measured at 0.2 eV or more had the right sign. The works were compared with those of 62 pairs, mostly from liquid drops on ceramics or glass and then raised by 28% (the median by which the solid metals' calculated surface energies exceed their liquids' measured surface tensions), and were 0.76 J/m² too high on average, most of all on nitrides, SiC and diamond, and their differences were worse than predicting none (1.04 against 0.54 J/m²). The dipole is unchecked. Where two metals' barriers were calculated to differ by 0.65 eV or more, the measured difference was typically a third of that, so a ranking of metals is the calculation's, and may not hold in real contacts. The 25 electron barriers that were calculated at 0.6 eV or less, with 1.5 eV or more for holes, were 0.5 eV too low on average. About a fifth of the library was added after this comparison: most of its magnets, ordered alloys and semimetals, every crystal of over 24 atoms, and those with Pr, Nd or a noble gas. Eleven electron barriers with those metals, seven of them Cr's, were then 0.77 eV off, or 0.43 without Cr on BN, which was 2.2 eV too low. Three more were stopped unfinished.", "properties": {"electron barrier": {"bar": "missed, with an error in a change of substrate of 0.63 eV, against a bar of 0.40 and 1.31 for predicting no change", "least_change_taken_as_resolved": "0.65 eV"}, "hole barrier": {"bar": "missed, with an error in a change of substrate of 0.80 eV, against a bar of 0.40 and 1.71 for predicting no change", "least_change_taken_as_resolved": "0.8 eV"}}, "failed": {"a barrier's change between two metals on one substrate": "an error of 0.44 eV, against a bar of 0.40 and 0.38 for predicting no change", "work of separation": "an error in a change of 1.04 J/m², against a bar of 0.45 and 0.54 for predicting no change"}}, "known_limit": "Against measurements of liquid metals on crystals with a gap, this method's works of separation did worse than predicting no change. They are those of ideal, clean faces, and can be many times the measured ones, above all on diamond, SiC and nitrides.", "warnings": ["Nothing tests how far the two crystals would react in time, or whether this interface could be grown. Other faces, endings or oxygen contents can give very different values."], "substrate": {"formula": "WSe2", "space_group": "P6_3/mmc", "lattice_lengths_A": [3.299, 3.299, 13.083], "face": "(0001)", "cells_in_the_ending": 1, "outer_planes_before_relaxing": "Se, W at 1.7 Å", "on_the_relaxed_bare_face": "each element's outermost atom lies at a depth of 0.0 Å for Se and 1.7 Å for W", "hse06_gap_eV": 1.42, "r2scan_rvv10_gap_without_spin_orbit_coupling_eV": 1.12, "spin_orbit_coupling_included": true, "bare_ionisation_energy_eV": 5.12, "bare_electron_affinity_eV": 3.7}, "film": {"formula": "MgPd", "space_group": "Pm-3m", "lattice_lengths_A": [3.142, 3.142, 3.142], "face": "(111)", "cells_in_the_ending": 1, "outer_planes_before_relaxing": "Pd, Mg at 0.9 Å, Pd at 1.8 Å, Mg at 2.7 Å", "on_the_relaxed_bare_face": "each element's outermost atom lies at a depth of 0.0 Å for Pd and 0.6 Å for Mg", "note": "The lattice lengths are the unstrained crystal's, and the bare levels the strained film's.", "bare_work_function_eV": 4.47}, "fit": "4 cells of MgPd(111) on 7 of WSe₂(0001), with [01-1] along [5-4-10], in 66.0 Å² and 140 atoms; the film is strained by −1.8% and −1.8% in the plane and +1.4% along its normal", "values": {"electron_barrier_eV": 0.58, "hole_barrier_eV": 0.83, "work_of_separation_J_per_m2": 0.88, "shortest_distance_across_A": 2.44, "interface_dipole_eV": 0.18}, "standard_errors": {}, "definitions": {"electron_barrier_eV": "The substrate's conduction edge less the Fermi level.", "hole_barrier_eV": "The Fermi level less the substrate's valence edge.", "work_of_separation_J_per_m2": "The energy to part the interface into two relaxed slabs, with the film still strained.", "shortest_distance_across_A": "The shortest distance between an atom of the substrate and one of the film.", "interface_dipole_eV": "How far joining raises the film's levels against the substrate's, from where a common vacuum level puts them."}, "search": ["the learned potential PET-MAD, with D3's dispersion, relaxed 32 placings of 2 pairs of endings, and has a work of separation of 1.22 J/m² for this one", "WSe₂ ends, before relaxing and in one cell of its face, in Se, W at 1.7 Å", "MgPd ends, before relaxing and in one cell of its face, in Pd, Mg at 0.9 Å, Pd at 1.8 Å, Mg at 2.7 Å"], "other_endings": ["in the same DFT with MgPd ending in Mg, Pd at 0.9 Å, Mg at 1.8 Å, Pd at 2.7 Å, which ranks 0.30 J/m² behind: electron barrier 0.39 eV, hole barrier 1.02 eV, dipole −0.60 eV and work of separation 0.58 J/m², with a bare work function of 3.50 eV for MgPd and Mg–Se nearest across (its joined cell's furthest atom, of Pd, moved 0.17 Å)"], "bonding": "shortest distance across 2.44 Å (Pd–Se, the film's atom first); contacts within 1.17 times their covalent radii and 0.7 Å of both atoms' shortest: Pd–Se 10.6 per nm² at 2.44–2.99 Å, Mg–Se 1.5 per nm² at 3.03 Å", "structure": {"cell_A": [[-1.65, 8.572, 0.0], [-6.599, -5.715, 0.0], [0.0, 0.0, 50.4]], "symbols": "Se W Se Se W Se Se W Se Se W Se Se W Se Se W Se Se W Se Se W Se Se W Se Se W Se Se W Se Se W Se Se W Se Se W Se Se W Se Se W Se Se W Se Se W Se Se W Se Se W Se Se W Se Se W Se Se W Se Se W Se Se W Se Se W Se Se W Se Se W Se Mg Pd Mg Pd Mg Pd Mg Pd Mg Pd Mg Pd Mg Pd Mg Pd Mg Pd Mg Pd Mg Pd Mg Pd Mg Pd Mg Pd Mg Pd Mg Pd Mg Pd Mg Pd Mg Pd Mg Pd Mg Pd Mg Pd Mg Pd Mg Pd Mg Pd Mg Pd Mg Pd Mg Pd", "substrate_atoms": 84, "positions_from_the_learned_potential_A": [[-3.29, -1.91, 6.63], [-4.95, -0.96, 8.3], [-3.3, -1.91, 9.96], [-4.95, -0.95, 13.27], [-3.3, -1.9, 14.94], [-4.95, -0.95, 16.61], [-3.3, -1.9, 19.81], [-4.95, -0.95, 21.48], [-3.3, -1.9, 23.15], [-4.97, -1.05, 26.47], [-3.32, -2.02, 28.13], [-4.96, -1.06, 29.8], [-4.94, 0.95, 6.63], [-6.59, 1.9, 8.3], [-4.95, 0.95, 9.96], [-6.6, 1.9, 13.27], [-4.95, 0.95, 14.94], [-6.6, 1.9, 16.61], [-4.95, 0.95, 19.81], [-6.6, 1.9, 21.48], [-4.95, 0.95, 23.15], [-6.62, 1.79, 26.47], [-4.98, 0.85, 28.15], [-6.64, 1.79, 29.8], [-1.64, 0.95, 6.63], [-3.3, 1.9, 8.3], [-1.65, 0.95, 9.96], [-3.3, 1.9, 13.27], [-1.65, 0.95, 14.94], [-3.3, 1.9, 16.61], [-1.65, 0.95, 19.81], [-3.3, 1.9, 21.48], [-1.65, 0.95, 23.15], [-3.33, 1.8, 26.47], [-1.69, 0.84, 28.12], [-3.34, 1.81, 29.8], [-3.29, 3.8, 6.63], [-4.95, 4.76, 8.3], [-3.3, 3.8, 9.96], [-4.95, 4.76, 13.27], [-3.3, 3.81, 14.94], [-4.95, 4.76, 16.61], [-3.3, 3.81, 19.81], [-4.95, 4.76, 21.48], [-3.3, 3.81, 23.15], [-4.97, 4.66, 26.46], [-3.33, 3.71, 28.13], [-4.98, 4.64, 29.8], [-6.59, 3.8, 6.63], [-6.59, -3.82, 8.3], [-6.59, 3.8, 9.96], [-6.6, -3.81, 13.27], [-6.6, 3.81, 14.94], [-6.6, -3.81, 16.61], [-6.6, 3.81, 19.81], [-6.6, -3.81, 21.48], [-6.6, 3.81, 23.15], [-6.63, -3.91, 26.46], [-6.62, 3.7, 28.12], [-6.63, -3.92, 29.75], [-6.59, -1.91, 6.63], [-1.65, 4.76, 8.3], [-6.59, -1.91, 9.96], [-1.65, 4.76, 13.27], [-6.6, -1.9, 14.94], [-1.65, 4.76, 16.61], [-6.6, -1.9, 19.81], [-1.65, 4.76, 21.48], [-6.6, -1.9, 23.15], [-1.68, 4.66, 26.46], [-6.62, -2.0, 28.12], [-1.66, 4.66, 29.8], [-1.64, 6.66, 6.63], [-1.65, -0.96, 8.3], [-1.65, 6.66, 9.96], [-1.65, -0.95, 13.27], [-1.65, 6.67, 14.94], [-1.65, -0.95, 16.61], [-1.65, 6.67, 19.81], [-1.65, -0.95, 21.48], [-1.65, 6.67, 23.15], [-1.68, -1.06, 26.46], [-1.69, 6.56, 28.13], [-1.69, -1.05, 29.8], [-2.51, 1.11, 43.77], [-6.63, -4.12, 42.7], [-2.51, 7.78, 41.94], [-2.5, 1.11, 40.98], [-6.63, -4.13, 40.05], [-2.5, 7.78, 39.16], [-2.51, 1.11, 38.26], [-6.63, -4.12, 37.34], [-2.51, 7.78, 36.43], [-2.51, 1.11, 35.51], [-6.63, -4.12, 34.69], [-2.52, 7.81, 33.72], [-2.53, 1.18, 32.68], [-6.63, -4.16, 32.15], [-6.63, 2.54, 43.77], [-4.16, 3.02, 42.7], [-4.98, 0.64, 41.94], [-6.63, 2.54, 40.98], [-4.15, 3.02, 40.05], [-4.98, 0.64, 39.16], [-6.63, 2.54, 38.26], [-4.16, 3.02, 37.34], [-4.98, 0.64, 36.42], [-6.62, 2.55, 35.53], [-4.15, 3.0, 34.62], [-4.99, 0.62, 33.67], [-6.64, 2.5, 32.68], [-4.19, 3.12, 32.03], [-3.33, 5.4, 43.77], [-7.46, 0.16, 42.7], [-1.68, 3.49, 41.94], [-3.33, 5.4, 40.98], [-7.45, 0.16, 40.05], [-1.68, 3.5, 39.16], [-3.33, 5.4, 38.26], [-7.45, 0.16, 37.34], [-1.69, 3.49, 36.43], [-3.33, 5.4, 35.54], [-7.45, 0.18, 34.63], [-1.67, 3.52, 33.73], [-3.33, 5.44, 32.75], [-7.46, 0.07, 32.05], [-5.81, -1.74, 43.77], [-3.33, -1.27, 42.7], [-5.8, 4.92, 41.94], [-5.8, -1.74, 40.98], [-3.33, -1.27, 40.05], [-5.8, 4.92, 39.16], [-5.8, -1.74, 38.26], [-3.33, -1.27, 37.34], [-5.8, 4.93, 36.43], [-5.8, -1.74, 35.52], [-3.34, -1.27, 34.62], [-5.79, 4.9, 33.72], [-5.77, -1.79, 32.68], [-3.29, -1.21, 32.02]], "relaxed_positions_A": [[-3.29, -1.91, 6.63], [-4.95, -0.96, 8.3], [-3.3, -1.91, 9.96], [-4.95, -0.95, 13.27], [-3.3, -1.9, 14.94], [-4.95, -0.95, 16.61], [-3.3, -1.9, 19.81], [-4.95, -0.95, 21.48], [-3.3, -1.9, 23.15], [-4.96, -1.03, 26.41], [-3.31, -2.01, 28.06], [-4.95, -1.04, 29.75], [-4.94, 0.95, 6.63], [-6.59, 1.9, 8.3], [-4.95, 0.95, 9.96], [-6.6, 1.9, 13.27], [-4.95, 0.95, 14.94], [-6.6, 1.9, 16.61], [-4.95, 0.95, 19.81], [-6.6, 1.9, 21.48], [-4.95, 0.95, 23.15], [-6.62, 1.82, 26.41], [-4.97, 0.87, 28.08], [-6.62, 1.82, 29.75], [-1.64, 0.95, 6.63], [-3.3, 1.9, 8.3], [-1.65, 0.95, 9.96], [-3.3, 1.9, 13.27], [-1.65, 0.95, 14.94], [-3.3, 1.9, 16.61], [-1.65, 0.95, 19.81], [-3.3, 1.9, 21.48], [-1.65, 0.95, 23.15], [-3.32, 1.83, 26.41], [-1.69, 0.85, 28.07], [-3.33, 1.84, 29.76], [-3.29, 3.8, 6.63], [-4.95, 4.76, 8.3], [-3.3, 3.8, 9.96], [-4.95, 4.76, 13.27], [-3.3, 3.81, 14.94], [-4.95, 4.76, 16.61], [-3.3, 3.81, 19.81], [-4.95, 4.76, 21.48], [-3.3, 3.81, 23.15], [-4.96, 4.67, 26.39], [-3.31, 3.75, 28.07], [-4.96, 4.66, 29.76], [-6.59, 3.8, 6.63], [-6.59, -3.82, 8.3], [-6.59, 3.8, 9.96], [-6.6, -3.81, 13.27], [-6.6, 3.81, 14.94], [-6.6, -3.81, 16.61], [-6.6, 3.81, 19.81], [-6.6, -3.81, 21.48], [-6.6, 3.81, 23.15], [-6.62, -3.89, 26.42], [-6.59, 3.72, 28.06], [-6.62, -3.9, 29.72], [-6.59, -1.91, 6.63], [-1.65, 4.76, 8.3], [-6.59, -1.91, 9.96], [-1.65, 4.76, 13.27], [-6.6, -1.9, 14.94], [-1.65, 4.76, 16.61], [-6.6, -1.9, 19.81], [-1.65, 4.76, 21.48], [-6.6, -1.9, 23.15], [-1.66, 4.69, 26.4], [-6.61, -1.97, 28.07], [-1.65, 4.7, 29.76], [-1.64, 6.66, 6.63], [-1.65, -0.96, 8.3], [-1.65, 6.66, 9.96], [-1.65, -0.95, 13.27], [-1.65, 6.67, 14.94], [-1.65, -0.95, 16.61], [-1.65, 6.67, 19.81], [-1.65, -0.95, 21.48], [-1.65, 6.67, 23.15], [-1.68, -1.03, 26.39], [-1.68, 6.59, 28.07], [-1.69, -1.04, 29.76], [-2.5, 1.12, 43.82], [-6.63, -4.12, 42.76], [-2.5, 7.79, 42.0], [-2.5, 1.12, 41.04], [-6.63, -4.12, 40.11], [-2.5, 7.79, 39.22], [-2.5, 1.12, 38.31], [-6.63, -4.12, 37.39], [-2.5, 7.79, 36.47], [-2.51, 1.11, 35.56], [-6.63, -4.12, 34.71], [-2.52, 7.81, 33.73], [-2.52, 1.17, 32.74], [-6.62, -4.1, 32.15], [-6.63, 2.55, 43.82], [-4.15, 3.03, 42.76], [-4.98, 0.65, 42.0], [-6.63, 2.55, 41.04], [-4.15, 3.03, 40.11], [-4.98, 0.65, 39.22], [-6.63, 2.55, 38.31], [-4.15, 3.03, 37.39], [-4.98, 0.65, 36.47], [-6.62, 2.54, 35.55], [-4.15, 3.01, 34.64], [-4.99, 0.63, 33.72], [-6.65, 2.5, 32.71], [-4.19, 3.08, 32.03], [-3.33, 5.41, 43.82], [-7.45, 0.17, 42.76], [-1.68, 3.5, 42.0], [-3.33, 5.41, 41.04], [-7.45, 0.17, 40.11], [-1.68, 3.5, 39.22], [-3.33, 5.41, 38.31], [-7.45, 0.17, 37.39], [-1.68, 3.5, 36.47], [-3.33, 5.4, 35.58], [-7.46, 0.17, 34.64], [-1.67, 3.51, 33.75], [-3.34, 5.42, 32.81], [-7.48, 0.09, 32.04], [-5.8, -1.74, 43.82], [-3.33, -1.26, 42.76], [-5.8, 4.93, 42.0], [-5.8, -1.73, 41.04], [-3.33, -1.26, 40.11], [-5.8, 4.93, 39.22], [-5.8, -1.73, 38.31], [-3.33, -1.26, 37.39], [-5.8, 4.93, 36.47], [-5.8, -1.73, 35.56], [-3.34, -1.28, 34.64], [-5.8, 4.89, 33.73], [-5.76, -1.74, 32.74], [-3.27, -1.21, 32.02]], "largest_force_eV_per_A": 0.019}, "run_times": ["structure search with the learned potential PET-MAD and D3 (140 atoms): 177 s on 16 vCPUs (AMD EPYC).", "r²SCAN+rVV10 potentials and edges of a bulk crystal in our DFT code (6 atoms): 6 s on 16 vCPUs (AMD EPYC).", "HSE06 band edges of a bulk crystal in our DFT code (6 atoms): 15 s on 16 vCPUs (AMD EPYC).", "r²SCAN+rVV10 relaxation of a slab in our DFT code, 5 runs (56 to 140 atoms): 46 to 982 s each on 16 vCPUs (AMD EPYC, Intel Xeon).", "r²SCAN+rVV10 single point of a slab in our DFT code, 5 runs (56 to 140 atoms): 114 to 915 s each on 16 vCPUs (AMD EPYC, Intel Xeon)."]}